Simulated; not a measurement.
{"formula": "Rb3K2CuAs2", "space_group": "R-3m", "property": "orbital make-up of the electronic states", "method": {"name": "r²SCAN+rVV10, with Löwdin's projections of the states", "program": "our DFT code", "known_error": "In our tests on 61 crystals, our DFT code and VASP agreed within 0.05 eV on a centre and 1 point on a share nine times in ten, but another choice of orbitals often changes a share by 10 to 60% of itself, and typically moves a centre by 0.1 eV, or by 0.3 for an early metal's d and 0.7 for a metal's p."}, "notes": ["Our DFT code projects the states on free atoms' orbitals, made orthogonal by Löwdin's method, and our own script averages over energy, so counts and shares are approximate.", "A shell's centre is the mean energy of the middle 80% of its filled states, over all its element's atoms, and its marks are the means around their 10% and 90% points. Its count includes its share of the bonds, so a formally empty shell has one too.", "The shares of the highest filled and the lowest empty state are means over any states that are degenerate with them. Those within 0.3 eV can differ, since a flatter band nearby can outweigh that state.", "These states are calculated without spin–orbit coupling, which would split Rb 4p.", "The remaining notes are on the crystal's structure and ground state.", "The gap in r²SCAN+rVV10 is typically 20 to 30% too narrow, by our tests."], "caution": "Some of these results are doubtful; see the notes after them.", "structure": {"cell": {"a": 5.779, "c": 26.413}, "sites": [["Rb", "3a", 0, 0, 0], ["Rb", "6c", 0, 0, 0.1389], ["K", "6c", 0, 0, 0.2842], ["Cu", "3b", 0, 0, 0.5], ["As", "6c", 0, 0, 0.4125]], "relaxed_in": "r²SCAN+rVV10", "starting_structure": "a guess, made by putting other elements into another crystal's structure, and relaxing or resizing it with learned potentials"}, "values": {"filled_shells": {"Rb 4p": {"electrons_per_atom": 6.0, "centre_eV": -12.6, "lower_mark_eV": -13.0, "upper_mark_eV": -12.2}, "K 3p": {"electrons_per_atom": 6.0, "centre_eV": -14.88, "lower_mark_eV": -15.0, "upper_mark_eV": -14.8}, "Cu 3d": {"electrons_per_atom": 9.8, "centre_eV": -1.99, "lower_mark_eV": -2.5, "upper_mark_eV": -1.2}, "As 4s": {"electrons_per_atom": 1.8, "centre_eV": -9.24, "lower_mark_eV": -9.5, "upper_mark_eV": -8.2}, "As 4p": {"electrons_per_atom": 4.7, "centre_eV": -1.02, "lower_mark_eV": -2.7, "upper_mark_eV": -0.1}}, "shares_within_0.3_eV_of_the_valence_band_top_percent": {"As 4p": 71, "Cu 3d": 18, "the rest": 11}, "shares_within_0.3_eV_of_the_conduction_band_bottom_percent": {"As 4s": 24, "As 4p": 7, "Cu 3d": 6, "the rest": 63}, "shares_of_the_highest_filled_state_percent": {"As 4p": 76, "Cu 3d": 17, "the rest": 7}, "shares_of_the_lowest_empty_state_percent": {"As 4s": 26, "Cu 3d": 7, "As 4p": 1, "the rest": 66}}, "ground_state": {"method": "r²SCAN+rVV10", "program": "our DFT code", "energy_above_hull_meV_per_atom": 0, "magnetic_order": "none"}, "notes_on_the_results": {"notes": ["Energies are from the valence-band top, and states are counted down to −12 eV, or −17 for Rb 4p, K 3p, As 4s and As 4p. A shell may have gaps between its marks, so its centre is a mean and needn't be a level. Weight in a distant band can pull a mark far out, and the centre too.", "The highest energy at which Rb 4p holds most of the states is −12.12 eV, and the next band begins 2.55 eV above that. The highest energy at which K 3p holds most of the states is −14.82 eV, and the next band begins 1.70 eV above that.", "The rest of the states lies in shells that aren't named, such as most elements' outer s, or in no orbital, as between the atoms. At the conduction-band bottom it is so large that the named shells are a poor description. Most metals' empty p shells aren't projected on, so their neighbours' counts and shares take in part of that weight."]}, "run_times": {"this_property": ["Our DFT code, r²SCAN+rVV10 single point with density of states (8 atoms, 5×5×5 k-mesh, 11×11×11 k-mesh for the density of states): 18 s on 16 vCPUs (Intel Xeon)."]}}